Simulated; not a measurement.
{"series": "Grain boundaries in RhAl (CsCl type): the misorientation of the (114) twin, on other planes through [1-10]", "what_changes": "the plane's inclination to (114)", "about": "These values are gathered from the members' own records, and the series may have further members that aren't given here. A pair of members is compared in the methods that have both. The methods disagree on it if two put it in opposite orders, each by more than any stated margin, and it's otherwise too close to tell if one is within that margin. Signs are counted likewise. A percentage is null where the mean size is within the margin. Agreement between methods doesn't show that they're right.", "quantities": [{"quantity": "the boundary's energy, in J/m²", "methods_and_checks": ["DFT at 0 K in the DFT code, on the lowest form that a search with potentials found, but for any that was set aside. r²SCAN relaxed it, and PBEsol and RPBE are single points, scaled to their own bulk volumes. The boundary has the crystal's own composition. The parted faces keep the boundary's repeat, with no larger reconstruction, and may keep part of the boundary. A larger repeat or a further search may find a weaker cut. Our energies of conducting compounds' boundaries have no lab check, as we found no usable measurement."], "members": [{"member": "0.0°, Σ9 (114)[1-10] symmetric tilt boundary", "r²SCAN": 1.403, "PBEsol": 1.36, "RPBE": 1.171}, {"member": "35.3°, Σ9 (111)/(-1-15)[1-10] asymmetric tilt boundary", "r²SCAN": 1.756, "PBEsol": 1.685, "RPBE": 1.472}, {"member": "54.7°, Σ9 (552)/(-1-12)[1-10] asymmetric tilt boundary", "r²SCAN": 1.681, "PBEsol": 1.643, "RPBE": 1.423}, {"member": "90.0°, Σ9 (221)[1-10] symmetric tilt boundary", "r²SCAN": 1.574, "PBEsol": 1.506, "RPBE": 1.317}], "agreement": {"margin": 0.02, "all methods": {"on_each_member's_sign": {"agree": 4, "disagree": 0}, "on_each_pair's_order": {"agree": 6, "disagree": 0}}, "PBEsol against r²SCAN": {"on_each_member's_sign": {"agree": 4, "disagree": 0}, "on_each_pair's_order": {"agree": 6, "disagree": 0}, "mean_difference": -0.055, "mean_absolute_difference_as_percent_of_the_mean_size": 3.4, "mean_absolute_difference_in_changes_between_members_as_percent_of_their_mean_size": 10.6}, "RPBE against r²SCAN": {"on_each_member's_sign": {"agree": 4, "disagree": 0}, "on_each_pair's_order": {"agree": 6, "disagree": 0}, "mean_difference": -0.258, "mean_absolute_difference_as_percent_of_the_mean_size": 16.1, "mean_absolute_difference_in_changes_between_members_as_percent_of_their_mean_size": 13.5}}}, {"quantity": "the work of separation, in J/m²", "methods_and_checks": ["DFT at 0 K in the DFT code, on the lowest form that a search with potentials found, but for any that was set aside. r²SCAN relaxed it, and PBEsol and RPBE are single points, scaled to their own bulk volumes. The boundary has the crystal's own composition. The parted faces keep the boundary's repeat, with no larger reconstruction, and may keep part of the boundary. A larger repeat or a further search may find a weaker cut. Our energies of conducting compounds' boundaries have no lab check, as we found no usable measurement."], "members": [{"member": "0.0°, Σ9 (114)[1-10] symmetric tilt boundary", "r²SCAN": 3.68, "PBEsol": 3.92, "RPBE": 3.06}, {"member": "35.3°, Σ9 (111)/(-1-15)[1-10] asymmetric tilt boundary", "r²SCAN": 3.16, "PBEsol": 3.4, "RPBE": 2.6}, {"member": "54.7°, Σ9 (552)/(-1-12)[1-10] asymmetric tilt boundary", "r²SCAN": 2.92, "PBEsol": 3.12, "RPBE": 2.36}, {"member": "90.0°, Σ9 (221)[1-10] symmetric tilt boundary", "r²SCAN": 3.14, "PBEsol": 3.36, "RPBE": 2.56}], "agreement": {"margin": 0.04, "all methods": {"on_each_member's_sign": {"agree": 4, "disagree": 0}, "on_each_pair's_order": {"agree": 5, "disagree": 0, "too_close_to_tell": 1}}, "PBEsol against r²SCAN": {"on_each_member's_sign": {"agree": 4, "disagree": 0}, "on_each_pair's_order": {"agree": 5, "disagree": 0, "too_close_to_tell": 1}, "mean_difference": 0.225, "mean_absolute_difference_as_percent_of_the_mean_size": 7.0, "mean_absolute_difference_in_changes_between_members_as_percent_of_their_mean_size": 6.1}, "RPBE against r²SCAN": {"on_each_member's_sign": {"agree": 4, "disagree": 0}, "on_each_pair's_order": {"agree": 5, "disagree": 0, "too_close_to_tell": 1}, "mean_difference": -0.58, "mean_absolute_difference_as_percent_of_the_mean_size": 18.0, "mean_absolute_difference_in_changes_between_members_as_percent_of_their_mean_size": 8.7}}}, {"quantity": "the excess volume, in Å³/Å²", "methods_and_checks": ["DFT at 0 K in the DFT code, on the lowest form that a search with potentials found, but for any that was set aside. r²SCAN relaxed it, and PBEsol and RPBE are single points, scaled to their own bulk volumes. The boundary has the crystal's own composition. The parted faces keep the boundary's repeat, with no larger reconstruction, and may keep part of the boundary. A larger repeat or a further search may find a weaker cut. Our energies of conducting compounds' boundaries have no lab check, as we found no usable measurement."], "members": [{"member": "0.0°, Σ9 (114)[1-10] symmetric tilt boundary", "r²SCAN": 0.42}, {"member": "35.3°, Σ9 (111)/(-1-15)[1-10] asymmetric tilt boundary", "r²SCAN": 0.47}, {"member": "54.7°, Σ9 (552)/(-1-12)[1-10] asymmetric tilt boundary", "r²SCAN": 0.46}, {"member": "90.0°, Σ9 (221)[1-10] symmetric tilt boundary", "r²SCAN": 0.45}]}]}